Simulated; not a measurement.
{"formula": "Cs3TaTe2S2", "space_group": "Fmm2", "property": "band gap", "method": {"name": "HSE06, without phonons or spin–orbit coupling, but for the values that name the coupling", "program": "dft", "known_error": "In our tests on 150 semiconductors to which it gave 1 to 4 eV, HSE06 missed the measured gap by 0.3 eV on average, and was up to about 1 eV too narrow in ionic ones."}, "notes": ["The change that spin–orbit coupling makes to the gap is from HSE06 made self-consistent with it.", "In our tests on 16 gaps under 4 eV, HSE06 with the coupling was 0.2 eV narrower than measured on average, and it can be 1 eV narrower in an ionic crystal.", "Coordinates of k are in the reciprocal axes of the conventional cell."], "values": {"band_gap_eV": 2.72, "gap_type": "direct", "valence_top_at": "zone-boundary point k = (0, 0, 1)", "conduction_bottom_at": "zone-boundary point k = (0, 0, 1)", "least_direct_gap_eV": 2.72, "band_gap_with_spin_orbit_eV": 2.57, "gap_type_with_spin_orbit": "indirect", "least_direct_gap_with_spin_orbit_eV": 2.63}, "structure": {"cell": {"a": 11.642, "b": 12.873, "c": 9.03}, "sites": [["Cs", "4a", 0, 0, 0], ["Cs", "8b", 0.25, 0.25, 0.1108], ["Ta", "4a", 0, 0, 0.525], ["Te", "8c", 0, 0.1711, 0.3613], ["S", "8d", 0.1564, 0, 0.6704]], "relaxed_in": "r²SCAN+rVV10", "starting_structure": "a guess, made by putting other elements into a structure that a learned potential had relaxed, and scaling its cell"}, "ground_state": {"method": "r²SCAN+rVV10", "program": "dft", "energy_above_hull_meV_per_atom": 40, "band_gap_eV": 2.26, "band_gap_with_spin_orbit_eV": 2.12, "magnetic_order": "none"}, "run_times": {"this_property": ["HSE06 single point with band energies, 2 runs (8 atoms): 17 s (16 k-points, bands at 2 k-points) and 35 s (3×3×3 k-mesh, bands at 4 k-points) on 16 vCPUs (Intel Xeon).", "HSE06+SOC single point with band energies (8 atoms, 16 k-points, bands at 2 k-points): 3.5 min on 16 vCPUs (Intel Xeon).", "Together these used 69 vCPU-minutes."]}}